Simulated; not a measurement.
{"formula": "Ra2Cu2ThSe5", "space_group": "C2/m", "property": "orbital make-up of the electronic states", "method": {"name": "r²SCAN+rVV10, with Löwdin's projections of the states", "program": "our DFT code", "known_error": "In our tests on 61 crystals, our DFT code and VASP agreed within 0.05 eV on a centre and 1 point on a share nine times in ten, but another choice of orbitals often changes a share by 10 to 60% of itself, and typically moves a centre by 0.1 eV, or by 0.3 for an early metal's d and 0.7 for a metal's p."}, "notes": ["Our DFT code projects the states on free atoms' orbitals, made orthogonal by Löwdin's method, and our own script averages over energy, so counts and shares are approximate.", "A shell's centre is the mean energy of the middle 80% of its filled states, over all its element's atoms, and its marks are the means around their 10% and 90% points. Its count includes its share of the bonds, so a formally empty shell has one too.", "Energies are from the valence-band top, and states are counted down to −12 eV, or −17 for Th 6d and Se 4p. A shell may have gaps between its marks, so its centre is a mean and needn't be a level. Weight in a distant band can pull a mark far out, and the centre too.", "The shares of the highest filled and the lowest empty state are means over any states that are degenerate with them. Those within 0.3 eV can differ, since a flatter band nearby can outweigh that state.", "In reality the 5f states of Th are much changed by spin–orbit coupling and by correlation, which are left out, so their figures are only a rough guide.", "The rest of the states lies in shells that aren't named, such as most elements' outer s, or in no orbital, as between the atoms. Most metals' empty p shells aren't projected on, so their neighbours' counts and shares take in part of that weight.", "The empty d shell of Ra is projected on for the shares, and not for the counts.", "The d shells of Ra and Th are wide enough to take in part of the neighbours' states, so their weight in the filled states can be too high.", "The f shell of Th is empty in the free atom, so its count is mixed in from other states, and its weight in the filled states depends much on the projection.", "r²SCAN puts the empty f levels of Th too low, so their share of the lowest empty states can be too high.", "These states are calculated without spin–orbit coupling, which would split Se 4p, Th 5f and Th 6d.", "The remaining notes are on the crystal's structure and ground state.", "Nearly all the compounds of Ra from which the hull is built are copies of like elements' compounds, so a missing competing phase is likelier than usual.", "r²SCAN+rVV10 puts Cu's and Ag's filled d levels too high, so such a compound's gap is typically 0.6 to 1.1 eV too narrow, and can close."], "values": {"filled_shells": {"Cu 3d": {"electrons_per_atom": 9.8, "centre_eV": -1.9, "lower_mark_eV": -3.3, "upper_mark_eV": -0.7}, "Th 6d": {"electrons_per_atom": 2.4, "centre_eV": null, "lower_mark_eV": null, "upper_mark_eV": -1.3}, "Th 5f": {"electrons_per_atom": 0.6, "centre_eV": -1.85, "lower_mark_eV": -3.7, "upper_mark_eV": -0.5}, "Se 4p": {"electrons_per_atom": 5.0, "centre_eV": -2.77, "lower_mark_eV": -4.4, "upper_mark_eV": -0.8}}, "shares_within_0.3_eV_of_the_valence_band_top_percent": {"Se 4p": 50, "Cu 3d": 38, "Ra 6d": 4, "Th 6d": 3, "Th 5f": 3, "the rest": 4}, "shares_within_0.3_eV_of_the_conduction_band_bottom_percent": {"Th 6d": 56, "Ra 6d": 20, "Se 4p": 10, "Cu 3d": 4, "Th 5f": 3, "the rest": 8}, "shares_of_the_highest_filled_state_percent": {"Se 4p": 58, "Cu 3d": 36, "Th 5f": 3, "Ra 6d": 1, "the rest": 2}, "shares_of_the_lowest_empty_state_percent": {"Th 6d": 55, "Ra 6d": 26, "Se 4p": 7, "Cu 3d": 4, "the rest": 9}}, "structure": {"cell": {"a": 14.402, "b": 4.297, "c": 9.813, "beta": 115.41}, "sites": [["Ra", "4i", 0.1772, 0, 0.6943], ["Cu", "4i", 0.4511, 0, 0.7096], ["Th", "2a", 0, 0, 0], ["Se", "2d", 0, 0.5, 0.5], ["Se", "4i", 0.1434, 0, 0.3136], ["Se", "4i", 0.3837, 0, 0.0636]], "relaxed_in": "r²SCAN+rVV10", "starting_structure": "a guess, made by putting other elements into a structure that learned potentials had estimated from like compounds, and scaling its cell"}, "ground_state": {"method": "r²SCAN+rVV10", "program": "our DFT code", "energy_above_hull_meV_per_atom": 0, "magnetic_order": "none"}, "notes_on_the_results": {"notes": ["Part of Th 6d lies far down, among the s bands, which pull its lower mark down to −12.3 eV, and can pull its centre too, which comes out at −4.09 eV, so neither is given as a value."]}, "run_times": {"this_property": ["Our DFT code, r²SCAN+rVV10 single point with density of states, 2 runs (10 atoms, 8×8×8 k-mesh, 14×14×14 k-mesh for the density of states): 4.0 to 4.7 min each on 16 vCPUs (Intel Xeon).", "Of these, the runs added for the analysis of the shells (methods run: r²SCAN+rVV10) used 75 vCPU-minutes.", "Of these, the runs added for the analysis of the band edges (methods run: r²SCAN+rVV10) used 65 vCPU-minutes.", "A calculation may also rest on runs that weren't added for it."]}}